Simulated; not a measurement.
{"formula": "Sr2BiCmO6", "space_group": "P2_1/c", "property": "magnetic ground state among collinear orders", "method": {"name": "r²SCAN", "program": "dft", "known_error": "On compounds of Ce, Yb and the actinides in our tests, it told rightly whether a magnet has a net moment or is an antiferromagnet in 29 of 41, and gave moments to 30 of 43 that have no magnetic order."}, "notes": ["The moments are spins alone, and a site's is that within a sphere whose radius is about 0.4 of its atom's shortest bond.", "The values with spin–orbit coupling rest on a further run, with no atom moved and the spins started along c. All the others leave it out.", "Nearly all the compounds of Cm from which the hull is built are copies of like elements' compounds, so a missing competing phase is likelier than usual.", "The ground state's band edges weren't searched for again with spin–orbit coupling, so its gap with that may be too wide. The ground state's two gaps alone don't show whether spin–orbit coupling has inverted the bands.", "The gap in r²SCAN is typically 20 to 30% too narrow, by our tests.", "With spin–orbit coupling a gap in r²SCAN is usually too narrow, unless the bands are inverted, so it needn't be nearer the real one than the gap without."], "caution": "Some of these results are doubtful; see the notes after them.", "values": {"magnetic_order": "antiferromagnetic", "kind_of_order_is_decided_in_this_method": true, "net_moment_μB_per_formula_unit": 0.0, "site_moments_μB": {"Cm": [6.28, -6.28]}, "with_spin_orbit": {"sizes_of_spin_moments_μB": {"Cm": 6.08}}, "without_it_on_the_same_k_points": {"sizes_of_spin_moments_μB": {"Cm": 6.28}}, "list_of_orders": [{"order": "the ground state's order (spins opposed in all of the Cm–Cm pairs at 5.95 Å, half at 6.01 Å and all at 6.11 Å)", "energy_meV_per_magnetic_atom": -8.9}, {"order": "spins opposed in none of the Cm–Cm pairs at 5.95 Å, all at 6.01 Å and none at 6.11 Å", "energy_meV_per_magnetic_atom": -8.3}, {"order": "spins opposed in none of the Cm–Cm pairs at 5.95 Å, half at 6.01 Å and all at 6.11 Å", "energy_meV_per_magnetic_atom": -8.0}, {"order": "spins opposed in all of the Cm–Cm pairs at 5.95 Å, all at 6.01 Å and none at 6.11 Å", "energy_meV_per_magnetic_atom": -7.3}, {"order": "parallel spins", "energy_meV_per_magnetic_atom": 0}]}, "structure": {"cell": {"a": 5.948, "b": 6.106, "c": 10.353, "beta": 124.84}, "sites": [["Sr", "4e", 0.2374, 0.0472, 0.7503], ["Bi", "2a", 0, 0, 0], ["Cm", "2d", 0.5, 0, 0.5], ["O", "4e", 0.1339, 0.2154, 0.4442], ["O", "4e", 0.2346, 0.6942, 0.449], ["O", "4e", 0.338, 0.0388, 0.2378]], "relaxed_in": "r²SCAN", "starting_structure": "a guess, made by putting other elements into another crystal's structure, with its cell estimated from like compounds, by learned potentials and a fit to DFT's volumes"}, "ground_state": {"method": "r²SCAN", "program": "dft", "energy_above_hull_meV_per_atom": 0}, "notes_on_the_results": {"notes": ["By their coarse meshes of k-points, the list's energies can be several meV off.", "Spins are opposed in all of the Cm–Cm pairs at 5.95 Å and in half at 6.01 Å. The spins form alternating (1 1 −1) layers, 4.3 Å apart.", "This is the lowest state found from eight collinear starts. The list's distances and energies, per Cm, are from rougher runs with fewer k-points, on the structure relaxed from parallel spins. With the full k-points, and relaxed only where that promised a gain, this state lies 8.6 meV per Cm below parallel spins. Relaxing this order promised next to no gain, so its structure is the one to which the parallel start relaxed. The list leaves out further states, from −7.1 up."]}}